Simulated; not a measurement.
{"series": "Wet etching of Si(NH₂)₂F–NHSiH₃ by H₃PO₄", "what_changes": "the number of explicit waters", "about": "These values are gathered from the members' own records, and the series may have further members that aren't given here. A pair of members is compared in the methods that have both. The methods disagree on it if two put it in opposite orders, each by more than any stated margin, and it's otherwise too close to tell if one is within that margin. Signs are counted likewise. A percentage is null where the mean size is within the margin. Agreement between methods doesn't show that they're right.", "quantities": [{"quantity": "the free-energy barrier at 25 °C, in kJ/mol, as the largest rise from the separate reactants, their complex or an intermediate", "methods_and_checks": ["Each cluster is a free molecule, whose name gives the bond that breaks after a dash, or as atoms 1 and 2 of its SMILES, and one step's rate isn't a film's etch rate. The functionals' values are def2-TZVPD single points by PySCF 2.15.1, in SMD water unless another continuum is named, on B3LYP-D4's structures, which a learned potential proposed, and with B3LYP-D4's vibrations. Any CCSD(T) is Psi4 1.11's DLPNO, with MP2's correction to the basis limit and ωB97M-V's solvation. The separate reactants are the cluster alone, and the etchant with its waters, each at 1 mol/L but for water, which is pure. Every method's barrier is along the path whose top is the lowest found by ωB97M-V, though it may start from a minimum beside that path, and every method's highest free energy is on that same path, which needn't be the lowest by the other methods. These calculations missed their check against measurements. ωB97M-V's barriers are 13 kJ/mol (17%) off on average for molecules in water, and order 49 of 53 clearly different pairs rightly, but its differences are about as far off as the measured ones are large. Against films' etch rates it's 27 kJ/mol (30%) off for Si, Ge and their compounds, and 44 (54%) too low for metals' oxides. It orders only 24 of 35 clear pairs of films rightly, and wrongly makes nitride faster than silica in dilute HF, and Ge slower than Si in H₂O₂."]}, {"quantity": "the path's highest free energy above the separate reactants at 25 °C, in kJ/mol", "methods_and_checks": ["Each cluster is a free molecule, whose name gives the bond that breaks after a dash, or as atoms 1 and 2 of its SMILES, and one step's rate isn't a film's etch rate. The functionals' values are def2-TZVPD single points by PySCF 2.15.1, in SMD water unless another continuum is named, on B3LYP-D4's structures, which a learned potential proposed, and with B3LYP-D4's vibrations. Any CCSD(T) is Psi4 1.11's DLPNO, with MP2's correction to the basis limit and ωB97M-V's solvation. The separate reactants are the cluster alone, and the etchant with its waters, each at 1 mol/L but for water, which is pure. Every method's barrier is along the path whose top is the lowest found by ωB97M-V, though it may start from a minimum beside that path, and every method's highest free energy is on that same path, which needn't be the lowest by the other methods. These calculations missed their check against measurements. ωB97M-V's barriers are 13 kJ/mol (17%) off on average for molecules in water, and order 49 of 53 clearly different pairs rightly, but its differences are about as far off as the measured ones are large. Against films' etch rates it's 27 kJ/mol (30%) off for Si, Ge and their compounds, and 44 (54%) too low for metals' oxides. It orders only 24 of 35 clear pairs of films rightly, and wrongly makes nitride faster than silica in dilute HF, and Ge slower than Si in H₂O₂."], "members": [{"member": "no further water molecules", "ωB97M-V": 0.3, "PBE0-D3(BJ)": -3.2, "r²SCAN-D4": -4.4, "LC-ωPBE-D3(BJ)": -3.1, "CCSD(T)": 3.5, "ωB97M-V in C-PCM": 7.4}, {"member": "1 further water molecule", "ωB97M-V": 10.7, "PBE0-D3(BJ)": 3.2, "r²SCAN-D4": 2.1, "LC-ωPBE-D3(BJ)": 7.8, "ωB97M-V in C-PCM": 20.5}, {"member": "2 further water molecules", "ωB97M-V": 10.3, "PBE0-D3(BJ)": 6.2, "r²SCAN-D4": 4.1, "LC-ωPBE-D3(BJ)": 8.1, "ωB97M-V in C-PCM": 15.5}, {"member": "3 further water molecules", "ωB97M-V": 10.2, "PBE0-D3(BJ)": 7.3, "r²SCAN-D4": 5.3, "LC-ωPBE-D3(BJ)": 6.5, "CCSD(T)": 16.4, "ωB97M-V in C-PCM": 16.2}, {"member": "4 further water molecules", "ωB97M-V": 7.6, "PBE0-D3(BJ)": 5.1, "r²SCAN-D4": 0.9, "LC-ωPBE-D3(BJ)": 5.6, "ωB97M-V in C-PCM": 18.9}, {"member": "6 further water molecules", "ωB97M-V": 13.7, "PBE0-D3(BJ)": 15.5, "r²SCAN-D4": 14.2, "LC-ωPBE-D3(BJ)": 10.8, "ωB97M-V in C-PCM": 32.2}], "agreement": {"margin": 4.0, "all methods": {"on_each_member's_sign": {"agree": 3, "disagree": 1, "too_close_to_tell": 2}, "on_each_pair's_order": {"agree": 6, "disagree": 1, "too_close_to_tell": 8}}, "PBE0-D3(BJ) against ωB97M-V": {"on_each_member's_sign": {"agree": 4, "disagree": 0, "too_close_to_tell": 2}, "on_each_pair's_order": {"agree": 6, "disagree": 0, "too_close_to_tell": 9}, "mean_difference": -3.12, "mean_absolute_difference_as_percent_of_the_mean_size": 42.2, "mean_absolute_difference_in_changes_between_members_as_percent_of_their_mean_size": 67.9}, "r²SCAN-D4 against ωB97M-V": {"on_each_member's_sign": {"agree": 3, "disagree": 0, "too_close_to_tell": 3}, "on_each_pair's_order": {"agree": 6, "disagree": 0, "too_close_to_tell": 9}, "mean_difference": -5.1, "mean_absolute_difference_as_percent_of_the_mean_size": 59.8, "mean_absolute_difference_in_changes_between_members_as_percent_of_their_mean_size": 69.1}, "LC-ωPBE-D3(BJ) against ωB97M-V": {"on_each_member's_sign": {"agree": 5, "disagree": 0, "too_close_to_tell": 1}, "on_each_pair's_order": {"agree": 6, "disagree": 0, "too_close_to_tell": 9}, "mean_difference": -2.85, "mean_absolute_difference_as_percent_of_the_mean_size": 32.4, "mean_absolute_difference_in_changes_between_members_as_percent_of_their_mean_size": 15.8}, "ωB97M-V in C-PCM against ωB97M-V": {"on_each_member's_sign": {"agree": 5, "disagree": 0, "too_close_to_tell": 1}, "on_each_pair's_order": {"agree": 6, "disagree": 0, "too_close_to_tell": 9}, "mean_difference": 9.65, "mean_absolute_difference_as_percent_of_the_mean_size": 109.7, "mean_absolute_difference_in_changes_between_members_as_percent_of_their_mean_size": 111.4}, "CCSD(T) against ωB97M-V": {"on_each_member's_sign": {"agree": 1, "disagree": 0, "too_close_to_tell": 1}, "on_each_pair's_order": {"agree": 1, "disagree": 0}, "mean_difference": 4.7, "mean_absolute_difference_as_percent_of_the_mean_size": 89.5, "mean_absolute_difference_in_changes_between_members_as_percent_of_their_mean_size": 30.3}}}]}